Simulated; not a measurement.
{"title": "I dissolved in WSi₂, between its sites and at its vacancies", "series": ["I in silicides, at vacancies", "I in silicides, between the sites", "Light impurities in WSi₂, at Si vacancies", "Light impurities in WSi₂, at W vacancies", "Light impurities in WSi₂, between the sites"], "method": "Plane-wave PAW DFT in VASP 6.6.1, in a neutral periodic cell of the ideal crystal, of fixed size, with no spin–orbit coupling. The supercells have no spin, though PBEsol tested the guest's main structures for a moment. The learned potentials PET-OMat-S 1.0 and PET-MAD-S 1.6 proposed structures and shaped the optimiser's steps, and give none of the values. r²SCAN relaxed them with quicker settings: a coarse 2×2×2 k-mesh, a smearing of 0.2 eV, a cutoff of 400 eV, and softer PAW datasets, some with fewer semicore shells. Those also gave the guest's force constants, by central differences with the host held still. Its final energies are single points at 500 eV, with the recommended or harder datasets, on a 4×4×4 mesh in the coarse mesh's density (Harris's energy), extrapolated from a smearing of 0.1 eV to none. For those each structure was given any symmetry that it had within 0.1 Å, and stretched to those datasets' lattice, which was relaxed at 800 eV. r²SCAN+rVV10, PBEsol and RPBE gave single points at those structures on the coarse mesh, stretched to each one's own lattice (for r²SCAN+rVV10 only to first order, by the pressure), and take r²SCAN's correction for the mesh and its force constants. Each relaxed its own gases and elements.", "search": "Each potential relaxed the guest from starts all over the crystal and within 2.8 Å of each vacancy, and shook the lowest forms. Forms with a neighbour of another element in the vacancy, and the guest at that neighbour's site, were also sought. r²SCAN screened the unlike low ones by single points, and relaxed the likeliest. A lower form can be missed, and the guest meets no other defect or guest. Twenty random cases were searched again, harder and from another seed but with the same potentials. They gave no lower interstitial, and one trap that was 0.04 eV lower. ", "definitions": "A solution energy is that of putting one guest atom in the crystal, in the lowest form found, and is positive where that costs energy. It's static unless it has the zero-point energies, of the guest and the gas alone. At a vacancy the guest may take the empty site or lie beside it, and the removed atom joins its own pure element (diamond-cubic Si; body-centred cubic W), so those energies are lower in a crystal that is poor in that element, and the sites are not for one equilibrium. A binding energy is that gained when an interstitial guest meets a vacancy that is already there. A solubility is the guests per host atom in equilibrium with 1 bar of each named gas, for an ideal gas and guests that don't meet. Above about −2 it only says how far the guest's activity must fall for the solution to be dilute, and any compound that the guest forms with the host would cap it. Values at a temperature count the guest's own harmonic vibrations and its equivalent places, but not the host's vibrations, expansion, melting or changes of phase, which can be worth a decade or two. A relaxation volume is the defect's swelling of the crystal at a fixed shape: the rise in the cell's pressure times its volume, over the bulk modulus for an even scaling of the perfect crystal. A free crystal's can differ much where the crystal is anisotropic or its atoms shift under pressure, and a small one even in sign. The strain energy is roughly what the even swelling would release, and hasn't been taken off.", "known_errors": "We found no sound measurement for this sort of guest and host, so these values are unchecked. In tests, a still finer mesh moved solution and binding energies by up to 0.07 eV (6%) in eight cases, harder datasets at 600 eV by up to 0.04 eV (1%) in six, and a self-consistent density moved five solution energies by up to 0.03 eV (1%). Seventeen metals' vacancies were within 3% of a second program's. The fine mesh's own correction can be 0.6 eV (20 to 60%), so the other methods, which borrow it, aren't wholly independent. The cell's size wasn't tested. Relaxation volumes come from the coarse mesh, and were up to 12% off for five interstitials, and probably about 20% for copper's vacancy, though one doubtful test gave 50%.", "doubts": ["Some of these results are doubtful; see the notes after them."], "host": {"name": "WSi₂", "structure": "tetragonal MoSi₂ type", "space_group": "I4/mmm (139)", "r²SCAN lattice constants, Å": [3.213, 3.213, 7.805], "r²SCAN bulk modulus, under a uniform stretch with no relaxation, GPa": 238, "supercell": "192 sites, about 15 Å or more from their images", "formation energy, eV per atom": {"r²SCAN": -0.3, "r²SCAN+rVV10": -0.33, "PBEsol": -0.45, "RPBE": -0.31}, "r²SCAN mean Bader charges, e": {"W": 0.08, "Si": -0.04}}, "forms": {"as an interstitial": {"solution energy, eV": {"from I₂ gas": {"static": {"r²SCAN": 12.23, "r²SCAN+rVV10": 12.04, "PBEsol": 11.32, "RPBE": 11.71}, "with zero-point energies": {"r²SCAN": 12.26, "r²SCAN+rVV10": 12.07, "PBEsol": 11.34, "RPBE": 11.73}}, "from HI, leaving H₂": {"static": {"r²SCAN": 12.31, "r²SCAN+rVV10": 12.11, "PBEsol": 11.4, "RPBE": 11.75}, "with zero-point energies": {"r²SCAN": 12.33, "r²SCAN+rVV10": 12.14, "PBEsol": 11.43, "RPBE": 11.77}}}, "agreement": "r²SCAN, r²SCAN+rVV10, PBEsol and RPBE put the static solution energy from I₂ gas from 11.32 to 12.23 eV, a spread of 7% of r²SCAN's value.", "log₁₀ of the solubility in this form": {"under I₂": {"100 °C": {"r²SCAN": -170.4, "r²SCAN+rVV10": -167.8, "PBEsol": -158.0, "RPBE": -163.3}, "400 °C": {"r²SCAN": -96.5, "r²SCAN+rVV10": -95.1, "PBEsol": -89.7, "RPBE": -92.6}, "800 °C": {"r²SCAN": -62.3, "r²SCAN+rVV10": -61.4, "PBEsol": -58.0, "RPBE": -59.8}}, "under HI and H₂": {"100 °C": {"r²SCAN": -172.1, "r²SCAN+rVV10": -169.4, "PBEsol": -159.8, "RPBE": -164.5}, "400 °C": {"r²SCAN": -97.7, "r²SCAN+rVV10": -96.2, "PBEsol": -90.9, "RPBE": -93.5}, "800 °C": {"r²SCAN": -63.1, "r²SCAN+rVV10": -62.2, "PBEsol": -58.9, "RPBE": -60.5}}}, "r²SCAN's lowest form": {"form": "The guest is on a site of Si, 0.06 Å from its centre. Site with no atom of its own within 0.7 Å: Si (2.5 Å from the guest). An atom of Si (2.9 Å from the guest) lies off the sites, or shares one. An atom of Si (3.2 Å from the guest) lies off the sites, or shares one.", "guest's nearest atoms' distances, Å": {"W": [2.68, 2.73, 2.73, 2.73, 2.73], "Si": [2.78, 2.78, 2.81, 2.81, 2.94, 3.2, 3.22, 3.27, 3.27, 3.29]}, "guest's Bader charge, e": -0.31, "guest's Bader volume, Å³": 18.8, "quanta of the guest's vibrations, meV": [22, 23, 24], "relaxation volume, Å³": 31.9, "strain energy of the fixed cell, eV": 0.29, "atoms around the guest (x y z from it, Å)": "W 0.00 -0.03 -2.68; W 1.77 1.66 1.24; W -1.77 1.66 1.24; W 1.72 -1.72 1.24; W -1.72 -1.72 1.24; Si 1.72 1.67 -1.42; Si -1.72 1.67 -1.42; Si 1.70 -1.73 -1.42; Si -1.70 -1.73 -1.42; Si 0.00 -0.94 2.78; Si 0.00 1.26 2.94; Si 0.00 3.22 -0.06; Si 3.27 -0.03 -0.06; Si -3.27 -0.03 -0.06; Si 0.00 -3.29 -0.06"}}, "at the Si vacancy": {"lone vacancy's formation energy, eV": {"r²SCAN": 1.92, "r²SCAN+rVV10": 2.06, "PBEsol": 2.23, "RPBE": 1.74}, "solution energy, with the making of the vacancy, eV": {"from I₂ gas": {"static": {"r²SCAN": 6.3, "r²SCAN+rVV10": 6.07, "PBEsol": 5.61, "RPBE": 6.24}, "with zero-point energies": {"r²SCAN": 6.33, "r²SCAN+rVV10": 6.11, "PBEsol": 5.64, "RPBE": 6.27}}, "from HI, leaving H₂": {"static": {"r²SCAN": 6.38, "r²SCAN+rVV10": 6.14, "PBEsol": 5.69, "RPBE": 6.28}, "with zero-point energies": {"r²SCAN": 6.41, "r²SCAN+rVV10": 6.17, "PBEsol": 5.72, "RPBE": 6.31}}}, "binding energy, eV": {"static": {"r²SCAN": 7.85, "r²SCAN+rVV10": 8.03, "PBEsol": 7.94, "RPBE": 7.21}, "with zero-point energies": {"r²SCAN": 7.85, "r²SCAN+rVV10": 8.02, "PBEsol": 7.94, "RPBE": 7.2}}, "agreement": "r²SCAN, r²SCAN+rVV10, PBEsol and RPBE put the static binding energy from 7.21 to 8.03 eV, a spread of 10% of r²SCAN's value.", "log₁₀ of the vacancies per host atom that would trap half of the guests": {"100 °C": {"r²SCAN": -105.5, "r²SCAN+rVV10": -107.8, "PBEsol": -106.7, "RPBE": -96.8}, "400 °C": {"r²SCAN": -58.2, "r²SCAN+rVV10": -59.5, "PBEsol": -58.9, "RPBE": -53.4}, "800 °C": {"r²SCAN": -36.3, "r²SCAN+rVV10": -37.1, "PBEsol": -36.7, "RPBE": -33.2}}, "in r²SCAN": {"form": "The guest is on a site of Si, 0.03 Å from its centre.", "guest's nearest atoms' distances, Å": {"W": [2.63, 2.66, 2.66, 2.66, 2.66], "Si": [2.75, 2.77, 2.77, 2.77, 2.77, 3.26, 3.26, 3.26, 3.26]}, "guest's Bader charge, e": -0.38, "guest's Bader volume, Å³": 18.1, "quanta of the guest's vibrations, meV": [26, 26, 28], "relaxation volume, Å³": 11.5, "strain energy of the fixed cell, eV": 0.04, "atoms around the guest (x y z from it, Å)": "W 0.00 0.00 -2.63; W 1.63 -1.63 1.34; W 1.63 1.63 1.34; W -1.63 -1.63 1.34; W -1.63 1.63 1.34; Si 0.00 0.00 2.75; Si 1.71 -1.71 -1.35; Si 1.71 1.71 -1.35; Si -1.71 1.71 -1.35; Si -1.71 -1.71 -1.35; Si 0.00 3.26 0.04; Si 0.00 -3.26 0.04; Si 3.26 0.00 0.04; Si -3.26 0.00 0.04"}}, "at the W vacancy": {"lone vacancy's formation energy, eV": {"r²SCAN": 3.23, "r²SCAN+rVV10": 3.31, "PBEsol": 3.13, "RPBE": 2.85}, "solution energy, with the making of the vacancy, eV": {"from I₂ gas": {"static": {"r²SCAN": 10.13, "r²SCAN+rVV10": 9.9, "PBEsol": 8.9, "RPBE": 9.4}, "with zero-point energies": {"r²SCAN": 10.15, "r²SCAN+rVV10": 9.92, "PBEsol": 8.92, "RPBE": 9.42}}, "from HI, leaving H₂": {"static": {"r²SCAN": 10.2, "r²SCAN+rVV10": 9.97, "PBEsol": 8.99, "RPBE": 9.44}, "with zero-point energies": {"r²SCAN": 10.22, "r²SCAN+rVV10": 9.99, "PBEsol": 9.01, "RPBE": 9.46}}}, "binding energy, eV": {"static": {"r²SCAN": 5.33, "r²SCAN+rVV10": 5.46, "PBEsol": 5.55, "RPBE": 5.15}, "with zero-point energies": {"r²SCAN": 5.34, "r²SCAN+rVV10": 5.46, "PBEsol": 5.55, "RPBE": 5.16}}, "agreement": "r²SCAN, r²SCAN+rVV10, PBEsol and RPBE put the static binding energy from 5.15 to 5.55 eV, a spread of 8% of r²SCAN's value.", "log₁₀ of the vacancies per host atom that would trap half of the guests": {"100 °C": {"r²SCAN": -72.2, "r²SCAN+rVV10": -73.8, "PBEsol": -75.0, "RPBE": -69.8}, "400 °C": {"r²SCAN": -40.1, "r²SCAN+rVV10": -41.0, "PBEsol": -41.7, "RPBE": -38.7}, "800 °C": {"r²SCAN": -25.2, "r²SCAN+rVV10": -25.7, "PBEsol": -26.2, "RPBE": -24.3}}, "in r²SCAN": {"form": "The guest is on a site of W, 0.61 Å from its centre.", "guest's nearest atoms' distances, Å": {"Si": [2.39, 2.58, 2.58, 2.58, 2.58, 3.0, 3.0, 3.0, 3.0]}, "guest's Bader charge, e": -0.68, "guest's Bader volume, Å³": 20.5, "quanta of the guest's vibrations, meV": [16, 16, 26], "relaxation volume, Å³": 17.3, "strain energy of the fixed cell, eV": 0.09, "atoms around the guest (x y z from it, Å)": "Si 0.00 0.00 -2.39; Si 1.76 -1.76 -0.71; Si 1.76 1.76 -0.71; Si -1.76 1.76 -0.71; Si -1.76 -1.76 -0.71; Si 1.63 1.63 1.92; Si 1.63 -1.63 1.92; Si -1.63 -1.63 1.92; Si -1.63 1.63 1.92; Si 0.00 0.00 3.19; W 0.00 3.26 0.63; W 0.00 -3.26 0.63; W 3.26 0.00 0.63; W -3.26 0.00 0.63"}}}, "notes_on_the_results": {"doubts": ["Vacancies' energies converge slowly with the cell's size in MoSi₂ and WSi₂. ", "In the lowest interstitial at least one of the host's atoms has left its own site, which may take a high barrier. The values assume that such an atom stays near, though it may go off altogether and leave the guest with a vacancy.", "The fixed cell holds 0.29 eV of strain with the lowest interstitial, and in a larger one its energy would probably be lower by half of that or more."]}, "run_times": ["a perfect crystal, relaxed in r²SCAN in VASP, 4 runs (1 to 3 atoms): 74 to 657 s each on 32 vCPUs (AMD EPYC, Intel Xeon).", "a perfect crystal, relaxed in PBEsol in VASP, 3 runs (1 to 3 atoms): 35 to 256 s each on 32 vCPUs (AMD EPYC).", "a perfect crystal, relaxed in RPBE in VASP, 3 runs (1 to 3 atoms): 33 to 394 s each on 32 vCPUs (AMD EPYC, Intel Xeon).", "a perfect crystal, relaxed in r²SCAN+rVV10 in VASP, 3 runs (1 to 3 atoms): 73 to 430 s each on 32 vCPUs (AMD EPYC).", "a reference gas, relaxed in r²SCAN in VASP, with its vibrations, 3 runs (2 atoms): 191 to 381 s each on 16 vCPUs (AMD EPYC, Intel Xeon).", "a reference gas, relaxed in PBEsol in VASP, with its vibrations, 3 runs (2 atoms): 65 to 195 s each on 16 vCPUs (AMD EPYC).", "a reference gas, relaxed in RPBE in VASP, with its vibrations, 3 runs (2 atoms): 65 to 102 s each on 16 vCPUs (AMD EPYC).", "a reference gas, relaxed in r²SCAN+rVV10 in VASP, with its vibrations, 3 runs (2 atoms): 435 to 550 s each on 16 vCPUs (AMD EPYC, Intel Xeon).", "single points in r²SCAN and r²SCAN+rVV10 in VASP, with Bader charges by critic2, and r²SCAN's levels on the fine mesh, 8 runs (191 to 193 atoms): 6,140 to 13,429 s each on 32 vCPUs (AMD EPYC, Intel Xeon).", "a PBEsol single point in VASP, on the coarse mesh, 8 runs (191 to 193 atoms): 1,476 to 3,101 s each on 16 vCPUs (AMD EPYC, Intel Xeon).", "a RPBE single point in VASP, on the coarse mesh, 8 runs (191 to 193 atoms): 1,677 to 3,110 s each on 16 vCPUs (AMD EPYC, Intel Xeon).", "a search for forms and paths with the learned potential PET-OMat-S 1.0, which only proposes structures (193 atoms): 1,614 s on 8 vCPUs (Intel Xeon).", "a search for forms and paths with the learned potential PET-MAD-S 1.6, which only proposes structures (193 atoms): 4,204 s on 8 vCPUs (AMD EPYC).", "the choice of the next runs, with any further paths from the learned potential PET-OMat-S 1.0, 11 runs: 3 to 7 s each on 4 vCPUs (AMD EPYC, Intel Xeon).", "a r²SCAN single point in VASP, to screen a proposed structure, 46 runs (191 to 193 atoms): 1,201 to 4,943 s each on 16 vCPUs (AMD EPYC, Intel Xeon).", "a r²SCAN relaxation in VASP, with the guest's force constants, 4 runs (192 to 193 atoms): 4,207 to 6,652 s each on 32 vCPUs (AMD EPYC).", "a r²SCAN search for a saddle in VASP, with the guest's force constants and a descent to its ends, 5 runs (193 atoms): 5,051 to 20,153 s each on 32 vCPUs (AMD EPYC).", "a r²SCAN search for a saddle in VASP, from an elastic band, with the guest's force constants and a descent to its ends, 2 runs (193 atoms): 25,542 to 39,620 s each on 32 vCPUs (AMD EPYC).", "PBEsol single points in VASP, with and without spin, 4 runs (192 to 193 atoms): 4,442 to 6,033 s each on 16 vCPUs (AMD EPYC).", "a search for single sites' forms with the learned potential PET-MAD-S 1.6, which only proposes structures, 2 runs (191 atoms): 681 to 781 s each on 4 vCPUs (AMD EPYC).", "a search for single sites' forms with the learned potential PET-OMat-S 1.0, which only proposes structures, 2 runs (191 atoms): 426 to 678 s each on 4 vCPUs (AMD EPYC).", "a r²SCAN relaxation in VASP, 2 runs (191 atoms): 2,045 to 2,592 s each on 32 vCPUs (AMD EPYC).", "a search for the guest's forms at a vacancy with the learned potential PET-OMat-S 1.0, which only proposes structures, 4 runs (192 atoms): 188 to 384 s each on 8 vCPUs (AMD EPYC).", "a search for the guest's forms at a vacancy with the learned potential PET-MAD-S 1.6, which only proposes structures, 2 runs (192 atoms): 354 to 414 s each on 8 vCPUs (AMD EPYC)."]}